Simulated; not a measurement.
{"material": "Fm-3m Pd(111) on R-3m NiCl₂(0001)", "family": "metals on semiconductors and insulators", "design": {"substrate": "NiCl2", "film": "Pd", "fit": 1}, "method": "One abrupt interface between two stoichiometric slabs in vacuum, at 0 K, with the film strained to the substrate. Indices are on the axes of each space group's standard setting. Each crystal was relaxed beforehand in r²SCAN+rVV10 in VASP. The learned potential PET-MAD ranked its faces and endings, and with D3 chose the arrangement, and but for magnetic metals and some other magnets set the film's thinning and inner displacements and each slab's far face, which DFT holds as they are. r²SCAN+rVV10 in our DFT code (PAW, 480 eV, dipole correction) relaxed up to 6 Å on each side of the interface, and the same atoms of each slab alone, for up to three pairs of endings. The values are those of the pair with the highest work of separation less the cost of its two cuts, which is the potential's less what the bare slabs gain in DFT. Band edges are those of the unstrained bulk crystals in HSE06, plus any spin–orbit shift from r²SCAN in VASP, lined up by the atoms' potentials in each slab's middle, and followed to the interface along any field there.", "check_against_measurements": {"summary": "The barriers were compared with published measurements on 249 pairs, whatever face was measured and with a pair's two barriers related by its measured gap, and were 0.45 eV off for electrons and 0.53 for holes (root mean square), with the largest misses on wide gaps. Their differences between two substrates under one metal beat predicting none, though for electrons only narrowly without the gaps of over 5 eV, but those between two metals on one substrate didn't: they were 0.44 eV off against 0.38, though 70% of those measured at 0.2 eV or more had the right sign. The works were compared with those of 62 pairs, mostly from liquid drops on ceramics or glass and then raised by 28% (the median by which the solid metals' calculated surface energies exceed their liquids' measured surface tensions), and were 0.76 J/m² too high on average, most of all on nitrides, SiC and diamond, and their differences were worse than predicting none (1.04 against 0.54 J/m²). The dipole is unchecked. Where two metals' barriers were calculated to differ by 0.65 eV or more, the measured difference was typically a third of that, so a ranking of metals is the calculation's, and may not hold in real contacts. The 25 electron barriers that were calculated at 0.6 eV or less, with 1.5 eV or more for holes, were 0.5 eV too low on average. About a fifth of the library was added after this comparison: most of its magnets, ordered alloys and semimetals, every crystal of over 24 atoms, and those with Pr, Nd or a noble gas. Eleven electron barriers with those metals, seven of them Cr's, were then 0.77 eV off, or 0.43 without Cr on BN, which was 2.2 eV too low. Three more were stopped unfinished.", "properties": {"electron barrier": {"bar": "missed, with an error in a change of substrate of 0.63 eV, against a bar of 0.40 and 1.31 for predicting no change", "least_change_taken_as_resolved": "0.65 eV"}, "hole barrier": {"bar": "missed, with an error in a change of substrate of 0.80 eV, against a bar of 0.40 and 1.71 for predicting no change", "least_change_taken_as_resolved": "0.8 eV"}}, "failed": {"a barrier's change between two metals on one substrate": "an error of 0.44 eV, against a bar of 0.40 and 0.38 for predicting no change", "work of separation": "an error in a change of 1.04 J/m², against a bar of 0.45 and 0.54 for predicting no change"}}, "known_limit": "Against measurements of liquid metals on crystals with a gap, this method's works of separation did worse than predicting no change. They are those of ideal, clean faces, and can be many times the measured ones, above all on diamond, SiC and nitrides. Our DFT code often warns that a k-mesh, which is shifted off Γ, lacks the crystal's symmetry. For 107 bulk crystals with that warning, the HSE06 gaps were within 0.1 eV of VASP's. Its effect on the slabs is untested.", "warnings": ["HSE06 can miss a magnet's gap by over 1 eV. It makes those of iron(III)'s and chromium(III)'s oxides too wide, and those of manganese(II)'s compounds too narrow.", "Nothing tests how far the two crystals would react in time, or whether this interface could be grown. Other faces, endings or oxygen contents can give very different values."], "substrate": {"formula": "NiCl2", "space_group": "R-3m", "lattice_lengths_A": [3.446, 3.446, 17.095], "face": "(0001)", "cells_in_the_ending": 1, "outer_planes_before_relaxing": "Cl, Ni at 1.3 Å, Cl at 2.6 Å", "on_the_relaxed_bare_face": "each element's outermost atom lies at a depth of 0.0 Å for Cl and 1.3 Å for Ni", "hse06_gap_eV": 4.23, "r2scan_rvv10_gap_without_spin_orbit_coupling_eV": 2.34, "spin_orbit_coupling_included": false, "bare_ionisation_energy_eV": 8.13, "bare_electron_affinity_eV": 3.89}, "film": {"formula": "Pd", "space_group": "Fm-3m", "lattice_lengths_A": [3.897, 3.897, 3.897], "face": "(111)", "cells_in_the_ending": 1, "outer_planes_before_relaxing": "Pd, Pd at 2.3 Å", "note": "The lattice lengths are the unstrained crystal's, and the bare levels the strained film's.", "bare_work_function_eV": 5.42}, "fit": "12 cells of Pd(111) on 7 of NiCl₂(0001), with [1-21] along [1-540], in 72.0 Å² and 156 atoms; the film is strained by −4.5% and −4.5% in the plane and +4.7% along its normal", "values": {"electron_barrier_eV": 1.25, "hole_barrier_eV": 2.98, "work_of_separation_J_per_m2": 0.57, "shortest_distance_across_A": 2.79, "interface_dipole_eV": 0.28}, "standard_errors": {}, "definitions": {"electron_barrier_eV": "The substrate's conduction edge less the Fermi level.", "hole_barrier_eV": "The Fermi level less the substrate's valence edge.", "work_of_separation_J_per_m2": "The energy to part the interface into two relaxed slabs, with the film still strained.", "shortest_distance_across_A": "The shortest distance between an atom of the substrate and one of the film.", "interface_dipole_eV": "How far joining raises the film's levels against the substrate's, from where a common vacuum level puts them."}, "search": ["the learned potential PET-MAD, with D3's dispersion, relaxed 32 placings, and has a work of separation of 0.53 J/m² for this one", "NiCl₂ ends, before relaxing and in one cell of its face, in Cl, Ni at 1.3 Å, Cl at 2.6 Å", "the potential has no spin, and was given Mg in place of Ni", "in the search, magnetic NiCl₂ kept its bulk's structure throughout"], "other_endings": [], "bonding": "shortest distance across 2.79 Å (Pd–Cl, the film's atom first); contacts within 1.17 times their covalent radii and 0.7 Å of both atoms' shortest: Pd–Cl 1.4 per nm² at 2.79 Å", "magnetism": ["bulk NiCl₂ is antiferromagnetic, with 1.6 µB on Ni, which came lowest from 4 collinear starts in VASP's r²SCAN before it was relaxed, by 2 meV for each magnetic atom; longer and non-collinear orders weren't tried, and the real crystal's may differ", "in our DFT code's spheres, which differ from VASP's, its magnetic atoms nearest the interface have 1.5 to 1.6 µB on Ni, against 1.6 µB on Ni at the bare face; inside the slab they have 1.6 µB on Ni", "NiCl₂'s cells are counted as magnetic ones, and its slab's moments needn't cancel", "with spins started as in the bulk, the joined cell has 10.9 µB, and its parts 0.0"], "moments_of_the_structures_atoms_bohr_magnetons": [-0.17, -1.59, -0.17, 0.17, 1.59, 0.17, -0.17, -1.59, -0.17, 0.16, 1.54, 0.16, -0.17, -1.59, -0.17, 0.17, 1.59, 0.17, -0.17, -1.59, -0.17, 0.16, 1.55, 0.16, -0.17, -1.59, -0.17, 0.17, 1.59, 0.17, -0.17, -1.59, -0.17, 0.16, 1.55, 0.16, -0.17, -1.59, -0.17, 0.17, 1.59, 0.17, -0.17, -1.59, -0.17, 0.16, 1.55, 0.16, -0.17, -1.59, -0.17, 0.17, 1.59, 0.17, -0.17, -1.59, -0.17, 0.16, 1.54, 0.16, -0.17, -1.59, -0.17, 0.17, 1.59, 0.17, -0.17, -1.59, -0.17, 0.16, 1.54, 0.16, -0.17, -1.59, -0.17, 0.17, 1.59, 0.17, -0.17, -1.59, -0.17, 0.16, 1.54, 0.16, 0.09, 0.19, 0.21, 0.21, 0.2, 0.11, 0.09, 0.19, 0.2, 0.21, 0.19, 0.11, 0.09, 0.19, 0.21, 0.21, 0.2, 0.11, 0.09, 0.19, 0.2, 0.21, 0.19, 0.11, 0.09, 0.19, 0.21, 0.21, 0.2, 0.11, 0.09, 0.19, 0.21, 0.21, 0.2, 0.11, 0.09, 0.19, 0.2, 0.21, 0.2, 0.11, 0.09, 0.19, 0.2, 0.2, 0.19, 0.11, 0.09, 0.19, 0.21, 0.2, 0.19, 0.11, 0.09, 0.19, 0.2, 0.21, 0.2, 0.11, 0.09, 0.19, 0.2, 0.21, 0.19, 0.11, 0.09, 0.19, 0.2, 0.2, 0.19, 0.11], "structure": {"cell_A": [[-1.723, 8.953, 0.0], [-6.892, -5.969, 0.0], [0.0, 0.0, 48.0]], "symbols": "Cl Ni Cl Cl Ni Cl Cl Ni Cl Cl Ni Cl Cl Ni Cl Cl Ni Cl Cl Ni Cl Cl Ni Cl Cl Ni Cl Cl Ni Cl Cl Ni Cl Cl Ni Cl Cl Ni Cl Cl Ni Cl Cl Ni Cl Cl Ni Cl Cl Ni Cl Cl Ni Cl Cl Ni Cl Cl Ni Cl Cl Ni Cl Cl Ni Cl Cl Ni Cl Cl Ni Cl Cl Ni Cl Cl Ni Cl Cl Ni Cl Cl Ni Cl Pd Pd Pd Pd Pd Pd Pd Pd Pd Pd Pd Pd Pd Pd Pd Pd Pd Pd Pd Pd Pd Pd Pd Pd Pd Pd Pd Pd Pd Pd Pd Pd Pd Pd Pd Pd Pd Pd Pd Pd Pd Pd Pd Pd Pd Pd Pd Pd Pd Pd Pd Pd Pd Pd Pd Pd Pd Pd Pd Pd Pd Pd Pd Pd Pd Pd Pd Pd Pd Pd Pd Pd", "substrate_atoms": 84, "positions_from_the_learned_potential_A": [[-5.17, -0.99, 6.79], [-5.17, -2.98, 8.11], [-3.45, -1.99, 9.43], [-5.17, -2.98, 12.49], [-3.45, -1.99, 13.81], [-5.17, -0.99, 15.13], [-3.45, -1.99, 18.19], [-5.17, -0.99, 19.51], [-3.45, -0.0, 20.83], [-5.17, -0.99, 23.89], [-5.17, -2.98, 25.21], [-3.45, -1.99, 26.53], [-6.89, 1.99, 6.79], [-6.89, -0.0, 8.11], [-5.17, 0.99, 9.43], [-6.89, 0.0, 12.49], [-5.17, 0.99, 13.81], [-6.89, 1.99, 15.13], [-5.17, 0.99, 18.19], [-6.89, 1.99, 19.51], [-5.17, 2.98, 20.83], [-6.89, 1.99, 23.89], [-6.89, -0.0, 25.21], [-5.17, 0.99, 26.53], [-3.45, 1.99, 6.79], [-3.45, -0.0, 8.11], [-1.72, 0.99, 9.43], [-3.45, 0.0, 12.49], [-1.72, 0.99, 13.81], [-3.45, 1.99, 15.13], [-1.72, 0.99, 18.19], [-3.45, 1.99, 19.51], [-1.72, 2.98, 20.83], [-3.45, 1.99, 23.89], [-3.45, -0.0, 25.21], [-1.72, 0.99, 26.53], [-5.17, 4.97, 6.79], [-5.17, 2.98, 8.11], [-3.45, 3.98, 9.43], [-5.17, 2.98, 12.49], [-3.45, 3.98, 13.81], [-5.17, 4.97, 15.13], [-3.45, 3.98, 18.19], [-5.17, 4.97, 19.51], [-3.45, 5.97, 20.83], [-5.17, 4.97, 23.89], [-5.17, 2.98, 25.21], [-3.45, 3.98, 26.53], [-6.89, -3.98, 6.79], [-0.0, 0.0, 8.11], [-6.89, 3.98, 9.43], [-8.61, 2.98, 12.49], [-6.89, 3.98, 13.81], [-6.89, -3.98, 15.13], [-6.89, 3.98, 18.19], [-6.89, -3.98, 19.51], [-5.17, -2.98, 20.83], [-6.89, -3.98, 23.89], [0.0, 0.0, 25.21], [-6.89, 3.98, 26.53], [-1.72, 4.97, 6.79], [-1.72, 2.98, 8.11], [-6.89, -1.99, 9.43], [-1.72, 2.98, 12.49], [-6.89, -1.99, 13.81], [-1.72, 4.97, 15.13], [-6.89, -1.99, 18.19], [-1.72, 4.97, 19.51], [-6.89, -0.0, 20.83], [-1.72, 4.97, 23.89], [-1.72, 2.98, 25.21], [-6.89, -1.99, 26.53], [-1.72, -0.99, 6.79], [-3.45, 5.97, 8.11], [-1.72, 6.96, 9.43], [-3.45, 5.97, 12.49], [-1.72, 6.96, 13.81], [-1.72, -0.99, 15.13], [-1.72, 6.96, 18.19], [-1.72, -0.99, 19.51], [-0.0, -0.0, 20.83], [-1.72, -0.99, 23.89], [-3.45, 5.97, 25.21], [-1.72, 6.96, 26.53], [-4.56, -2.02, 41.21], [-5.7, -3.02, 38.85], [-6.86, -4.01, 36.51], [-4.57, -2.02, 34.19], [-5.72, -3.02, 31.87], [-6.02, -1.52, 29.48], [-1.11, 0.96, 41.21], [-2.26, -0.03, 38.85], [-3.41, -1.03, 36.51], [-1.12, 0.96, 34.19], [-2.28, -0.04, 31.85], [-2.57, 1.46, 29.48], [-1.97, -1.53, 41.21], [-3.12, -2.52, 38.85], [-4.27, -3.51, 36.51], [-1.98, -1.52, 34.19], [-3.14, -2.52, 31.87], [-3.43, -1.03, 29.48], [-4.56, 4.94, 41.21], [-5.7, 3.94, 38.85], [-6.86, 2.95, 36.51], [-4.56, 4.94, 34.2], [-5.72, 3.94, 31.86], [-4.29, -3.51, 29.52], [-5.42, -4.51, 41.21], [-6.57, -5.51, 38.85], [-0.83, -0.53, 36.51], [-5.42, -4.51, 34.19], [-6.58, -5.51, 31.87], [-6.88, -4.01, 29.54], [-8.0, 1.95, 41.21], [-2.26, 6.93, 38.85], [-3.41, 5.94, 36.51], [-8.0, 1.96, 34.19], [-2.27, 6.93, 31.88], [-0.84, -0.53, 29.53], [-1.97, 5.44, 41.21], [-3.12, 4.44, 38.85], [-4.27, 3.45, 36.51], [-1.98, 5.44, 34.2], [-3.14, 4.44, 31.88], [-3.43, 5.94, 29.55], [-5.42, 2.45, 41.21], [-6.57, 1.46, 38.85], [-7.72, 0.46, 36.51], [-5.42, 2.45, 34.17], [-6.58, 1.46, 31.82], [-6.88, 2.96, 29.49], [-6.28, -0.03, 41.21], [-7.43, -1.03, 38.85], [-1.69, 3.95, 36.51], [-6.28, -0.03, 34.17], [-7.44, -1.03, 31.86], [-7.74, 0.47, 29.5], [-7.14, -2.52, 41.21], [-1.4, 2.45, 38.85], [-2.55, 1.46, 36.51], [-7.15, -2.52, 34.19], [-1.41, 2.45, 31.87], [-1.71, 3.95, 29.53], [-2.83, 2.95, 41.21], [-3.98, 1.96, 38.85], [-5.13, 0.96, 36.51], [-2.84, 2.95, 34.19], [-4.0, 1.95, 31.81], [-4.29, 3.45, 29.49], [-3.7, 0.46, 41.21], [-4.84, -0.53, 38.85], [-6.0, -1.52, 36.51], [-3.71, 0.46, 34.16], [-4.86, -0.53, 31.81], [-5.15, 0.97, 29.43]], "relaxed_positions_A": [[-5.17, -0.99, 6.79], [-5.17, -2.98, 8.11], [-3.45, -1.99, 9.43], [-5.17, -2.98, 12.49], [-3.45, -1.99, 13.81], [-5.17, -0.99, 15.13], [-3.45, -1.99, 18.19], [-5.17, -0.99, 19.51], [-3.45, 0.0, 20.83], [-5.17, -0.99, 23.93], [-5.17, -2.98, 25.24], [-3.45, -1.98, 26.59], [-6.89, 1.99, 6.79], [-6.89, 0.0, 8.11], [-5.17, 0.99, 9.43], [-6.89, 0.0, 12.49], [-5.17, 0.99, 13.81], [-6.89, 1.99, 15.13], [-5.17, 0.99, 18.19], [-6.89, 1.99, 19.51], [-5.17, 2.98, 20.83], [-6.89, 1.99, 23.93], [-6.89, -0.0, 25.24], [-5.17, 0.99, 26.6], [-3.45, 1.99, 6.79], [-3.45, 0.0, 8.11], [-1.72, 0.99, 9.43], [-3.45, 0.0, 12.49], [-1.72, 0.99, 13.81], [-3.45, 1.99, 15.13], [-1.72, 0.99, 18.19], [-3.45, 1.99, 19.51], [-1.72, 2.98, 20.83], [-3.45, 1.99, 23.93], [-3.44, 0.0, 25.24], [-1.73, 1.0, 26.59], [-5.17, 4.97, 6.79], [-5.17, 2.98, 8.11], [-3.45, 3.98, 9.43], [-5.17, 2.98, 12.49], [-3.45, 3.98, 13.81], [-5.17, 4.97, 15.13], [-3.45, 3.98, 18.19], [-5.17, 4.97, 19.51], [-3.45, 5.97, 20.83], [-5.17, 4.98, 23.93], [-5.17, 2.99, 25.24], [-3.46, 3.98, 26.59], [-6.89, -3.98, 6.79], [0.0, 0.0, 8.11], [-6.89, 3.98, 9.43], [-8.61, 2.98, 12.49], [-6.89, 3.98, 13.81], [-6.89, -3.98, 15.13], [-6.89, 3.98, 18.19], [-6.89, -3.98, 19.51], [-5.17, -2.98, 20.83], [-6.89, -3.98, 23.94], [0.0, -0.0, 25.24], [-6.89, 3.97, 26.59], [-1.72, 4.97, 6.79], [-1.72, 2.98, 8.11], [-6.89, -1.99, 9.43], [-1.72, 2.98, 12.49], [-6.89, -1.99, 13.81], [-1.72, 4.97, 15.13], [-6.89, -1.99, 18.19], [-1.72, 4.97, 19.51], [-6.89, 0.0, 20.83], [-1.73, 4.97, 23.93], [-1.73, 2.98, 25.24], [-6.89, -1.99, 26.59], [-1.72, -0.99, 6.79], [-3.45, 5.97, 8.11], [-1.72, 6.96, 9.43], [-3.45, 5.97, 12.49], [-1.72, 6.96, 13.81], [-1.72, -0.99, 15.13], [-1.72, 6.96, 18.19], [-1.72, -0.99, 19.51], [0.0, 0.0, 20.83], [-1.72, -0.99, 23.93], [-3.45, 5.97, 25.24], [-1.72, 6.96, 26.59], [-4.6, -2.01, 41.18], [-5.74, -3.01, 38.82], [-6.9, -4.0, 36.49], [-4.58, -2.01, 34.16], [-5.71, -3.02, 31.83], [-6.01, -1.53, 29.45], [-1.15, 0.97, 41.18], [-2.3, -0.02, 38.82], [-3.45, -1.02, 36.49], [-1.14, 0.96, 34.16], [-2.27, -0.04, 31.82], [-2.55, 1.45, 29.45], [-2.01, -1.52, 41.18], [-3.16, -2.51, 38.82], [-4.31, -3.5, 36.49], [-2.0, -1.52, 34.17], [-3.13, -2.52, 31.84], [-3.42, -1.04, 29.45], [-4.6, 4.95, 41.18], [-5.74, 3.95, 38.82], [-6.9, 2.96, 36.49], [-4.58, 4.94, 34.17], [-5.71, 3.94, 31.82], [-4.28, -3.52, 29.49], [-5.46, -4.5, 41.18], [-6.6, -5.5, 38.82], [-0.86, -0.52, 36.49], [-5.44, -4.51, 34.16], [-6.57, -5.51, 31.83], [-6.86, -4.02, 29.5], [-8.04, 1.96, 41.18], [-2.3, 6.94, 38.82], [-3.45, 5.95, 36.49], [-8.02, 1.96, 34.16], [-2.26, 6.93, 31.84], [-0.83, -0.53, 29.49], [-2.01, 5.45, 41.18], [-3.16, 4.45, 38.82], [-4.31, 3.46, 36.49], [-1.99, 5.44, 34.17], [-3.13, 4.44, 31.84], [-3.42, 5.93, 29.52], [-5.46, 2.46, 41.18], [-6.6, 1.47, 38.82], [-7.76, 0.47, 36.49], [-5.44, 2.46, 34.14], [-6.57, 1.46, 31.78], [-6.86, 2.96, 29.45], [-6.32, -0.03, 41.18], [-7.46, -1.02, 38.82], [-1.73, 3.96, 36.49], [-6.3, -0.03, 34.14], [-7.44, -1.03, 31.82], [-7.73, 0.46, 29.46], [-7.18, -2.51, 41.18], [-1.43, 2.46, 38.82], [-2.59, 1.47, 36.49], [-7.17, -2.52, 34.16], [-1.41, 2.45, 31.83], [-1.69, 3.94, 29.5], [-2.87, 2.96, 41.18], [-4.02, 1.96, 38.82], [-5.17, 0.97, 36.49], [-2.86, 2.95, 34.16], [-3.99, 1.95, 31.78], [-4.27, 3.45, 29.46], [-3.73, 0.47, 41.18], [-4.88, -0.52, 38.82], [-6.03, -1.52, 36.49], [-3.72, 0.47, 34.14], [-4.85, -0.53, 31.78], [-5.14, 0.96, 29.39]], "largest_force_eV_per_A": 0.066}, "run_times": ["structure search with the learned potential PET-MAD and D3 (156 atoms): 109 s on 16 vCPUs (AMD EPYC).", "r²SCAN+rVV10 potentials and edges of a bulk crystal in our DFT code (6 atoms): 8 s on 16 vCPUs (AMD EPYC).", "HSE06 band edges of a bulk crystal in our DFT code (6 atoms): 24 s on 16 vCPUs (Intel Xeon).", "r²SCAN+rVV10 relaxation of a slab in our DFT code, 3 runs (72 to 156 atoms): 53 to 2,264 s each on 16 vCPUs (Intel Xeon).", "r²SCAN+rVV10 single point of a slab in our DFT code (156 atoms): 1,062 s on 60 vCPUs (Intel Xeon).", "r²SCAN+rVV10 single point of a slab in our DFT code, 2 runs (72 to 84 atoms): 101 to 207 s each on 16 vCPUs (AMD EPYC, Intel Xeon)."]}